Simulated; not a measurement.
{"material": "C2/m Ta₂Te₃(20-1) on Pnma SrCO₃(101)", "family": "metals on semiconductors and insulators", "design": {"substrate": "SrCO3", "film": "Ta2Te3", "fit": 1}, "method": "One abrupt interface between two stoichiometric slabs in vacuum, at 0 K, with the film strained to the substrate. Indices are on the axes of each space group's standard setting. Each crystal was relaxed beforehand in r²SCAN+rVV10 in VASP. The learned potential PET-MAD ranked its faces and endings, and with D3 chose the arrangement, and but for magnetic metals and some other magnets set the film's thinning and inner displacements and each slab's far face, which DFT holds as they are. r²SCAN+rVV10 in our DFT code (PAW, 480 eV, dipole correction) relaxed up to 6 Å on each side of the interface, and the same atoms of each slab alone, for up to three pairs of endings. The values are those of the pair with the highest work of separation less the cost of its two cuts, which is the potential's less what the bare slabs gain in DFT. Band edges are those of the unstrained bulk crystals in HSE06, plus any spin–orbit shift from r²SCAN in VASP, lined up by the atoms' potentials in each slab's middle, and followed to the interface along any field there.", "check_against_measurements": {"summary": "The barriers were compared with published measurements on 249 pairs, whatever face was measured and with a pair's two barriers related by its measured gap, and were 0.45 eV off for electrons and 0.53 for holes (root mean square), with the largest misses on wide gaps. Their differences between two substrates under one metal beat predicting none, though for electrons only narrowly without the gaps of over 5 eV, but those between two metals on one substrate didn't: they were 0.44 eV off against 0.38, though 70% of those measured at 0.2 eV or more had the right sign. The works were compared with those of 62 pairs, mostly from liquid drops on ceramics or glass and then raised by 28% (the median by which the solid metals' calculated surface energies exceed their liquids' measured surface tensions), and were 0.76 J/m² too high on average, most of all on nitrides, SiC and diamond, and their differences were worse than predicting none (1.04 against 0.54 J/m²). The dipole is unchecked. Where two metals' barriers were calculated to differ by 0.65 eV or more, the measured difference was typically a third of that, so a ranking of metals is the calculation's, and may not hold in real contacts. The 25 electron barriers that were calculated at 0.6 eV or less, with 1.5 eV or more for holes, were 0.5 eV too low on average. About a fifth of the library was added after this comparison: most of its magnets, ordered alloys and semimetals, every crystal of over 24 atoms, and those with Pr, Nd or a noble gas. Eleven electron barriers with those metals, seven of them Cr's, were then 0.77 eV off, or 0.43 without Cr on BN, which was 2.2 eV too low. Three more were stopped unfinished.", "properties": {"electron barrier": {"bar": "missed, with an error in a change of substrate of 0.63 eV, against a bar of 0.40 and 1.31 for predicting no change", "least_change_taken_as_resolved": "0.65 eV"}, "hole barrier": {"bar": "missed, with an error in a change of substrate of 0.80 eV, against a bar of 0.40 and 1.71 for predicting no change", "least_change_taken_as_resolved": "0.8 eV"}}, "failed": {"a barrier's change between two metals on one substrate": "an error of 0.44 eV, against a bar of 0.40 and 0.38 for predicting no change", "work of separation": "an error in a change of 1.04 J/m², against a bar of 0.45 and 0.54 for predicting no change"}}, "known_limit": "Against measurements of liquid metals on crystals with a gap, this method's works of separation did worse than predicting no change. They are those of ideal, clean faces, and can be many times the measured ones, above all on diamond, SiC and nitrides.", "warnings": ["Nothing tests how far the two crystals would react in time, or whether this interface could be grown. Other faces, endings or oxygen contents can give very different values."], "substrate": {"formula": "SrCO3", "space_group": "Pnma", "lattice_lengths_A": [5.914, 5.107, 8.407], "face": "(101)", "cells_in_the_ending": 1, "outer_planes_before_relaxing": "O₂, SrC at 0.3 Å, SrO₃ at 1.0 Å, C at 1.2 Å", "on_the_relaxed_bare_face": "each element's outermost atom lies at a depth of 0.0 Å for O, 0.3 Å for C and 0.5 Å for Sr", "hse06_gap_eV": 6.4, "r2scan_rvv10_gap_without_spin_orbit_coupling_eV": 5.05, "spin_orbit_coupling_included": true, "bare_ionisation_energy_eV": 6.77, "bare_electron_affinity_eV": 0.37}, "film": {"formula": "Ta2Te3", "space_group": "C2/m", "lattice_lengths_A": [14.65, 3.519, 12.299], "face": "(20-1)", "cells_in_the_ending": 1, "outer_planes_before_relaxing": "Te, Te₂ at 0.8 Å, Ta at 1.9 Å, Ta at 2.3 Å", "on_the_relaxed_bare_face": "each element's outermost atom lies at a depth of 0.0 Å for Te and 2.0 Å for Ta", "note": "The lattice lengths are the unstrained crystal's, and the bare levels the strained film's.", "bare_work_function_eV": 4.73}, "fit": "3 cells of Ta₂Te₃(20-1) on 2 of SrCO₃(101), with [010] along [010], in 105.0 Å² and 220 atoms; the film is strained by +0.1% and −3.2% in the plane and +1.9% along its normal", "values": {"electron_barrier_eV": 4.22, "hole_barrier_eV": 2.18, "work_of_separation_J_per_m2": 0.32, "shortest_distance_across_A": 3.08, "interface_dipole_eV": 0.15}, "standard_errors": {}, "definitions": {"electron_barrier_eV": "The substrate's conduction edge less the Fermi level.", "hole_barrier_eV": "The Fermi level less the substrate's valence edge.", "work_of_separation_J_per_m2": "The energy to part the interface into two relaxed slabs, with the film still strained.", "shortest_distance_across_A": "The shortest distance between an atom of the substrate and one of the film.", "interface_dipole_eV": "How far joining raises the film's levels against the substrate's, from where a common vacuum level puts them."}, "search": ["the learned potential PET-MAD, with D3's dispersion, relaxed 32 placings, and has a work of separation of 0.39 J/m² for this one", "SrCO₃ ends, before relaxing and in one cell of its face, in O₂, SrC at 0.3 Å, SrO₃ at 1.0 Å, C at 1.2 Å", "Ta₂Te₃ ends, before relaxing and in one cell of its face, in Te, Te₂ at 0.8 Å, Ta at 1.9 Å, Ta at 2.3 Å"], "other_endings": [], "bonding": "shortest distance across 3.08 Å (Te–O, the film's atom first); contacts within 1.17 times their covalent radii and 0.7 Å of both atoms' shortest: Te–Sr 4.8 per nm² at 3.58–3.90 Å", "structure": {"cell_A": [[-10.215, 0.0, 0.0], [-5.107, -10.279, 0.0], [0.0, 0.0, 46.08]], "symbols": "O O Sr C O O O Sr C O O C Sr O O O C Sr O O O O Sr C O O O Sr C O O C Sr O O O C Sr O O O O Sr C O O O Sr C O O C Sr O O O C Sr O O O O Sr C O O O Sr C O O C Sr O O O C Sr O O O O Sr C O O O Sr C O O C Sr O O O C Sr O O O O Sr C O O O Sr C O O C Sr O O O C Sr O O O O Sr C O O O Sr C O O C Sr O O O C Sr O O O O Sr C O O O Sr C O O C Sr O O O C Sr O O Te Te Te Ta Ta Ta Ta Te Te Te Te Te Te Ta Ta Ta Ta Te Te Te Te Te Te Ta Ta Ta Ta Te Te Te Te Te Te Ta Ta Ta Ta Te Te Te Te Te Te Ta Ta Ta Ta Te Te Te Te Te Te Ta Ta Ta Ta Te Te Te", "substrate_atoms": 160, "positions_from_the_learned_potential_A": [[-5.27, -0.23, 6.62], [-7.52, -0.22, 6.61], [-8.94, -8.36, 7.09], [-6.39, -9.98, 6.93], [-10.05, -6.07, 7.44], [-7.83, -6.09, 7.46], [-6.39, -8.86, 7.59], [-8.94, -1.94, 7.75], [-8.94, -5.51, 7.71], [-6.39, -2.51, 8.45], [-8.93, -4.35, 8.32], [-6.39, -1.51, 9.26], [-6.39, -4.96, 9.23], [-8.94, -8.39, 9.53], [-5.27, -0.99, 9.64], [-7.5, -0.99, 9.64], [-8.94, -7.27, 10.16], [-6.38, -8.91, 10.19], [-10.05, -6.73, 10.5], [-7.82, -6.73, 10.51], [-5.27, -3.65, 11.39], [-7.5, -3.65, 11.39], [-8.94, -1.47, 11.72], [-6.38, -3.13, 11.77], [-10.06, -9.4, 12.26], [-7.82, -9.4, 12.26], [-6.38, -2.04, 12.46], [-8.94, -5.46, 12.53], [-8.94, -8.87, 12.63], [-6.38, -5.97, 13.31], [-8.94, -7.85, 13.42], [-6.38, -4.95, 14.11], [-6.38, -8.36, 14.21], [-8.94, -1.51, 14.27], [-5.27, -4.42, 14.48], [-7.5, -4.42, 14.48], [-8.94, -0.42, 14.97], [-6.38, -2.07, 15.02], [-10.06, -10.16, 15.34], [-7.82, -10.16, 15.34], [-5.27, -7.06, 16.24], [-7.5, -7.06, 16.24], [-8.94, -4.88, 16.56], [-6.38, -6.53, 16.61], [-10.06, -2.53, 17.1], [-7.82, -2.53, 17.1], [-6.38, -5.44, 17.3], [-8.94, -8.86, 17.37], [-8.94, -2.0, 17.47], [-6.38, -9.37, 18.15], [-8.94, -0.98, 18.26], [-6.38, -8.35, 18.94], [-6.38, -1.48, 19.04], [-8.94, -4.91, 19.11], [-5.27, -7.82, 19.32], [-7.5, -7.82, 19.32], [-8.94, -3.83, 19.82], [-6.38, -5.47, 19.84], [-10.05, -3.3, 20.19], [-7.82, -3.31, 20.21], [-5.27, -0.22, 21.08], [-7.5, -0.21, 21.07], [-8.93, -8.31, 21.38], [-6.38, -9.96, 21.44], [-10.03, -5.94, 21.89], [-7.81, -5.97, 21.95], [-6.38, -8.86, 22.1], [-8.93, -2.0, 22.33], [-8.92, -5.43, 22.3], [-6.38, -2.61, 23.23], [-8.93, -4.43, 23.11], [-6.38, -1.47, 23.87], [-6.38, -4.99, 23.87], [-8.91, -8.43, 23.99], [-5.27, -0.89, 24.14], [-7.49, -0.9, 24.14], [-8.93, -7.28, 24.58], [-6.38, -8.95, 24.59], [-10.07, -6.73, 24.81], [-7.83, -6.76, 24.97], [-0.16, -0.23, 6.62], [-2.41, -0.22, 6.61], [-14.05, -8.36, 7.09], [-11.5, -9.98, 6.93], [-4.94, -6.07, 7.44], [-12.94, -6.09, 7.46], [-11.5, -8.86, 7.59], [-3.83, -1.94, 7.75], [-3.83, -5.51, 7.71], [-1.28, -2.51, 8.45], [-3.83, -4.35, 8.32], [-1.28, -1.51, 9.26], [-11.49, -4.96, 9.23], [-14.05, -8.39, 9.53], [-10.38, -0.99, 9.64], [-2.39, -0.99, 9.64], [-3.83, -7.27, 10.16], [-11.49, -8.91, 10.19], [-4.94, -6.73, 10.5], [-12.93, -6.73, 10.51], [-10.38, -3.65, 11.39], [-2.39, -3.65, 11.39], [-3.83, -1.47, 11.72], [-11.49, -3.13, 11.77], [-4.95, -9.4, 12.26], [-12.93, -9.4, 12.26], [-1.28, -2.04, 12.46], [-3.83, -5.46, 12.53], [-14.05, -8.87, 12.63], [-11.49, -5.97, 13.31], [-14.05, -7.85, 13.42], [-11.49, -4.95, 14.11], [-11.49, -8.36, 14.21], [-3.83, -1.51, 14.27], [-10.37, -4.42, 14.48], [-2.4, -4.42, 14.48], [-3.83, -0.42, 14.97], [-1.28, -2.07, 15.02], [-15.16, -10.16, 15.34], [-12.93, -10.16, 15.34], [-10.37, -7.06, 16.24], [-12.61, -7.06, 16.24], [-3.83, -4.88, 16.56], [-11.49, -6.53, 16.61], [-4.95, -2.53, 17.1], [-2.71, -2.53, 17.1], [-11.49, -5.44, 17.3], [-14.05, -8.86, 17.37], [-3.83, -2.0, 17.47], [-11.49, -9.37, 18.15], [-3.83, -0.98, 18.26], [-11.49, -8.35, 18.94], [-1.28, -1.48, 19.04], [-3.83, -4.91, 19.11], [-10.37, -7.82, 19.32], [-12.61, -7.82, 19.32], [-3.83, -3.83, 19.82], [-11.49, -5.46, 19.82], [-4.95, -3.31, 20.21], [-2.72, -3.3, 20.2], [-0.16, -0.22, 21.08], [-2.39, -0.21, 21.08], [-14.05, -8.31, 21.38], [-11.49, -9.96, 21.42], [-4.96, -5.97, 21.95], [-12.95, -5.94, 21.89], [-11.49, -8.83, 22.05], [-3.84, -2.0, 22.33], [-3.84, -5.43, 22.3], [-11.49, -2.59, 23.12], [-3.83, -4.43, 23.11], [-1.27, -1.49, 23.82], [-11.49, -4.97, 23.76], [-14.06, -8.43, 23.99], [-10.38, -0.93, 24.14], [-2.38, -0.94, 24.14], [-3.83, -7.28, 24.59], [-11.49, -8.91, 24.51], [-4.94, -6.76, 24.96], [-12.91, -6.73, 24.82], [-4.69, -7.17, 39.47], [-8.1, -0.18, 38.68], [-2.99, -3.58, 38.58], [-13.2, -6.22, 37.48], [-4.69, -8.76, 37.13], [-2.99, -1.43, 36.73], [-4.69, -3.98, 36.4], [-4.69, -6.6, 35.31], [-13.2, -10.0, 35.19], [-2.99, -3.03, 34.43], [-13.2, -7.55, 31.98], [-2.99, -0.56, 31.15], [-4.69, -3.92, 31.04], [-4.7, -6.57, 30.05], [-13.21, -9.11, 29.64], [-4.68, -1.79, 29.18], [-3.0, -4.33, 28.88], [-13.22, -6.94, 27.87], [-9.8, -0.04, 27.66], [-4.68, -3.4, 26.87], [-11.5, -7.17, 39.47], [-4.69, -0.18, 38.68], [-9.8, -3.58, 38.58], [-9.8, -6.22, 37.48], [-11.5, -8.76, 37.13], [-9.8, -1.43, 36.73], [-11.5, -3.98, 36.4], [-11.5, -6.6, 35.31], [-9.8, -10.0, 35.19], [-9.8, -3.03, 34.43], [-9.8, -7.55, 31.98], [-9.8, -0.56, 31.15], [-11.5, -3.92, 31.03], [-11.5, -6.57, 30.04], [-9.8, -9.11, 29.64], [-1.29, -1.77, 29.18], [-9.79, -4.33, 28.88], [-9.79, -6.93, 27.87], [-6.4, -0.06, 27.68], [-11.5, -3.38, 26.89], [-8.09, -7.17, 39.47], [-1.29, -0.18, 38.68], [-6.39, -3.58, 38.58], [-6.39, -6.22, 37.48], [-8.09, -8.76, 37.13], [-6.4, -1.43, 36.73], [-8.1, -3.98, 36.4], [-8.09, -6.6, 35.31], [-6.39, -10.0, 35.19], [-6.39, -3.03, 34.43], [-6.39, -7.55, 31.98], [-6.4, -0.57, 31.15], [-8.09, -3.92, 31.04], [-8.09, -6.57, 30.04], [-6.4, -9.11, 29.63], [-8.1, -1.79, 29.18], [-6.4, -4.32, 28.87], [-6.39, -6.93, 27.86], [-2.99, -0.04, 27.66], [-8.1, -3.4, 26.87]], "relaxed_positions_A": [[-5.27, -0.23, 6.62], [-7.52, -0.22, 6.61], [-8.94, -8.36, 7.09], [-6.39, -9.98, 6.93], [-10.05, -6.07, 7.44], [-7.83, -6.09, 7.46], [-6.39, -8.86, 7.59], [-8.94, -1.94, 7.75], [-8.94, -5.51, 7.71], [-6.39, -2.51, 8.45], [-8.93, -4.35, 8.32], [-6.39, -1.51, 9.26], [-6.39, -4.96, 9.23], [-8.94, -8.39, 9.53], [-5.27, -0.99, 9.64], [-7.5, -0.99, 9.64], [-8.94, -7.27, 10.16], [-6.38, -8.91, 10.19], [-10.05, -6.73, 10.5], [-7.82, -6.73, 10.51], [-5.27, -3.65, 11.39], [-7.5, -3.65, 11.39], [-8.94, -1.47, 11.72], [-6.38, -3.13, 11.77], [-10.06, -9.4, 12.26], [-7.82, -9.4, 12.26], [-6.38, -2.04, 12.46], [-8.94, -5.46, 12.53], [-8.94, -8.87, 12.63], [-6.38, -5.97, 13.31], [-8.94, -7.85, 13.42], [-6.38, -4.95, 14.11], [-6.38, -8.36, 14.21], [-8.94, -1.51, 14.27], [-5.27, -4.42, 14.48], [-7.5, -4.42, 14.48], [-8.94, -0.42, 14.97], [-6.38, -2.07, 15.02], [-10.06, -10.16, 15.34], [-7.82, -10.16, 15.34], [-5.27, -7.06, 16.24], [-7.5, -7.06, 16.24], [-8.94, -4.88, 16.56], [-6.38, -6.53, 16.61], [-10.06, -2.53, 17.1], [-7.82, -2.53, 17.1], [-6.38, -5.44, 17.3], [-8.94, -8.86, 17.37], [-8.94, -2.0, 17.47], [-6.38, -9.37, 18.15], [-8.94, -0.98, 18.26], [-6.38, -8.35, 18.94], [-6.38, -1.48, 19.04], [-8.94, -4.91, 19.11], [-5.27, -7.82, 19.32], [-7.5, -7.82, 19.32], [-8.94, -3.83, 19.82], [-6.38, -5.47, 19.84], [-10.05, -3.3, 20.19], [-7.82, -3.31, 20.2], [-5.27, -0.22, 21.07], [-7.5, -0.22, 21.07], [-8.93, -8.32, 21.37], [-6.38, -9.96, 21.43], [-10.03, -5.94, 21.88], [-7.81, -5.97, 21.94], [-6.38, -8.85, 22.09], [-8.93, -2.0, 22.33], [-8.93, -5.44, 22.29], [-6.38, -2.61, 23.21], [-8.93, -4.44, 23.11], [-6.38, -1.48, 23.85], [-6.38, -5.01, 23.84], [-8.92, -8.44, 23.96], [-5.27, -0.9, 24.13], [-7.5, -0.9, 24.13], [-8.94, -7.29, 24.57], [-6.38, -8.96, 24.55], [-10.07, -6.74, 24.8], [-7.83, -6.77, 24.95], [-0.16, -0.23, 6.62], [-2.41, -0.22, 6.61], [-14.05, -8.36, 7.09], [-11.5, -9.98, 6.93], [-4.94, -6.07, 7.44], [-12.94, -6.09, 7.46], [-11.5, -8.86, 7.59], [-3.83, -1.94, 7.75], [-3.83, -5.51, 7.71], [-1.28, -2.51, 8.45], [-3.83, -4.35, 8.32], [-1.28, -1.51, 9.26], [-11.49, -4.96, 9.23], [-14.05, -8.39, 9.53], [-10.38, -0.99, 9.64], [-2.39, -0.99, 9.64], [-3.83, -7.27, 10.16], [-11.49, -8.91, 10.19], [-4.94, -6.73, 10.5], [-12.93, -6.73, 10.51], [-10.38, -3.65, 11.39], [-2.39, -3.65, 11.39], [-3.83, -1.47, 11.72], [-11.49, -3.13, 11.77], [-4.95, -9.4, 12.26], [-12.93, -9.4, 12.26], [-1.28, -2.04, 12.46], [-3.83, -5.46, 12.53], [-14.05, -8.87, 12.63], [-11.49, -5.97, 13.31], [-14.05, -7.85, 13.42], [-11.49, -4.95, 14.11], [-11.49, -8.36, 14.21], [-3.83, -1.51, 14.27], [-10.37, -4.42, 14.48], [-2.4, -4.42, 14.48], [-3.83, -0.42, 14.97], [-1.28, -2.07, 15.02], [-15.16, -10.16, 15.34], [-12.93, -10.16, 15.34], [-10.37, -7.06, 16.24], [-12.61, -7.06, 16.24], [-3.83, -4.88, 16.56], [-11.49, -6.53, 16.61], [-4.95, -2.53, 17.1], [-2.71, -2.53, 17.1], [-11.49, -5.44, 17.3], [-14.05, -8.86, 17.37], [-3.83, -2.0, 17.47], [-11.49, -9.37, 18.15], [-3.83, -0.98, 18.26], [-11.49, -8.35, 18.94], [-1.28, -1.48, 19.04], [-3.83, -4.91, 19.11], [-10.37, -7.82, 19.32], [-12.61, -7.82, 19.32], [-3.83, -3.83, 19.82], [-11.49, -5.46, 19.82], [-4.95, -3.31, 20.2], [-2.72, -3.3, 20.19], [-0.16, -0.22, 21.07], [-2.39, -0.22, 21.07], [-14.05, -8.32, 21.37], [-11.49, -9.96, 21.41], [-4.96, -5.97, 21.94], [-12.95, -5.95, 21.88], [-11.49, -8.83, 22.04], [-3.83, -2.0, 22.33], [-3.84, -5.44, 22.29], [-11.49, -2.59, 23.12], [-3.84, -4.44, 23.11], [-1.28, -1.5, 23.83], [-11.49, -4.98, 23.74], [-14.07, -8.43, 23.96], [-10.38, -0.95, 24.14], [-2.39, -0.95, 24.14], [-3.83, -7.29, 24.57], [-11.49, -8.92, 24.48], [-4.94, -6.77, 24.95], [-12.91, -6.74, 24.8], [-4.69, -7.09, 39.49], [-8.09, -0.1, 38.69], [-2.99, -3.5, 38.6], [-13.2, -6.13, 37.5], [-4.69, -8.67, 37.14], [-2.99, -1.34, 36.75], [-4.69, -3.9, 36.42], [-4.69, -6.52, 35.32], [-13.2, -9.92, 35.21], [-2.98, -2.94, 34.45], [-13.2, -7.46, 32.0], [-2.99, -0.47, 31.22], [-4.69, -3.88, 31.13], [-4.69, -6.52, 30.02], [-13.2, -9.03, 29.69], [-4.69, -1.77, 29.3], [-2.99, -4.28, 28.97], [-13.21, -6.92, 27.86], [-9.8, -0.04, 27.75], [-4.69, -3.34, 26.96], [-11.5, -7.09, 39.49], [-4.69, -0.1, 38.69], [-9.8, -3.5, 38.6], [-9.8, -6.13, 37.5], [-11.5, -8.67, 37.14], [-9.8, -1.34, 36.75], [-11.5, -3.9, 36.42], [-11.5, -6.52, 35.32], [-9.8, -9.92, 35.21], [-9.79, -2.94, 34.45], [-9.8, -7.46, 32.0], [-9.8, -0.47, 31.22], [-11.5, -3.88, 31.13], [-11.5, -6.52, 30.02], [-9.8, -9.03, 29.69], [-1.29, -1.77, 29.3], [-9.79, -4.28, 28.97], [-9.8, -6.92, 27.86], [-6.39, -0.05, 27.77], [-11.51, -3.34, 26.98], [-8.09, -7.09, 39.49], [-1.28, -0.1, 38.69], [-6.39, -3.5, 38.6], [-6.39, -6.13, 37.5], [-8.09, -8.67, 37.14], [-6.4, -1.34, 36.75], [-8.09, -3.9, 36.42], [-8.09, -6.52, 35.32], [-6.39, -9.92, 35.21], [-6.39, -2.94, 34.45], [-6.39, -7.46, 32.0], [-6.4, -0.48, 31.22], [-8.1, -3.88, 31.13], [-8.1, -6.52, 30.02], [-6.39, -9.03, 29.69], [-8.11, -1.78, 29.3], [-6.39, -4.28, 28.96], [-6.39, -6.92, 27.86], [-2.99, -0.04, 27.75], [-8.11, -3.34, 26.96]], "largest_force_eV_per_A": 0.045}, "run_times": ["structure search with the learned potential PET-MAD and D3 (220 atoms): 716 s on 16 vCPUs (AMD EPYC).", "r²SCAN+rVV10 potentials and edges of a bulk crystal in our DFT code (20 atoms): 7 s on 16 vCPUs (AMD EPYC).", "HSE06 band edges of a bulk crystal in our DFT code (20 atoms): 9 s on 16 vCPUs (AMD EPYC).", "r²SCAN+rVV10 relaxation of a slab in our DFT code, 3 runs (60 to 220 atoms): 110 to 1,020 s each on 16 vCPUs (Intel Xeon).", "r²SCAN+rVV10 single point of a slab in our DFT code (220 atoms): 259 s on 60 vCPUs (AMD EPYC).", "r²SCAN+rVV10 single point of a slab in our DFT code, 2 runs (60 to 160 atoms): 117 to 276 s each on 16 vCPUs (Intel Xeon)."]}